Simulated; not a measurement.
{"series": "On bare bixbyite Y₂O₃(111), one Y atom takes 3 Cl and then one CH₃CN after another", "what_changes": "their number", "about": "These values are gathered from the members' own records, and the series may have further members that aren't given here. A pair of members is compared in the methods that have both. The methods disagree on it if two put it in opposite orders, each by more than any stated margin, and it's otherwise too close to tell if one is within that margin. Signs are counted likewise. A percentage is null where the mean size is within the margin. Agreement between methods doesn't show that they're right.", "quantities": [{"quantity": "the energy to take up the last ligand, in eV", "methods_and_checks": ["A model of a step in thermal atomic layer etching. Materials and reagents are varied systematically, so this pair needn't be a known or workable etch. Each value is the energy of its equation's right side less the left, so a large positive one is a very unfavourable step. What isn't in square brackets is a gas. Each gas is the one written molecule, though some would condense or form dimers, as those of Al and Ga do strongly. Plane-wave PAW DFT, with no zero-point terms. Learned potentials proposed the structures, r²SCAN+rVV10 converged them, and any other method is a single point on those. RPBE has no dispersion term, so can put a state that dispersion binds, as it does a large adsorbed molecule, far too high. This sort of step hasn't been checked against measurements on surfaces. With two or more ligands on the atom, one search alone can miss a far lower form. "], "members": [{"member": "1", "note": "[Y with 3 Cl, 3 H] + CH₃CN → [Y with 3 Cl and 1 CH₃CN, 3 H]. With 3 Cl, 3 of the surface's own O have changed site. That state's energy includes this, on which the methods can differ much. With 3 Cl and 1 CH₃CN, 1 Cl lies under the surface, and no way there was calculated. So that state's energy isn't that of binding on top. With 3 Cl and 1 CH₃CN, 2 of the surface's own O have changed site. That state's energy includes this, on which the methods can differ much. By a learned potential, the surface with 3 Cl and 1 CH₃CN on its Y atom and 3 H on its O atoms is metastable by about 1.0 eV.", "r²SCAN+rVV10": -0.14, "HSE06-D3(BJ)": -0.1, "rev-vdW-DF2": -0.15, "ωB97M-V": -0.28}, {"member": "2", "note": "[Y with 3 Cl and 1 CH₃CN, 3 H] + CH₃CN → [Y with 3 Cl and 2 CH₃CN, 3 H]. With 3 Cl and 1 CH₃CN, 1 Cl lies under the surface, and no way there was calculated. So that state's energy isn't that of binding on top. With 3 Cl and 1 CH₃CN, 2 of the surface's own O have changed site. That state's energy includes this, on which the methods can differ much. With 3 Cl and 2 CH₃CN, 1 Cl lies under the surface, and no way there was calculated. So that state's energy isn't that of binding on top. With 3 Cl and 2 CH₃CN, 2 of the surface's own O have changed site. That state's energy includes this, on which the methods can differ much. By a learned potential, the surface with 3 Cl and 2 CH₃CN on its Y atom and 3 H on its O atoms is metastable by about 1.1 eV.", "r²SCAN+rVV10": -0.37, "HSE06-D3(BJ)": -0.38, "rev-vdW-DF2": -0.31, "ωB97M-V": -0.4}]}, {"quantity": "the energy for the atom to leave with its ligands, in eV", "methods_and_checks": ["A model of a step in thermal atomic layer etching. Materials and reagents are varied systematically, so this pair needn't be a known or workable etch. Each value is the energy of its equation's right side less the left, so a large positive one is a very unfavourable step. What isn't in square brackets is a gas. Each gas is the one written molecule, though some would condense or form dimers, as those of Al and Ga do strongly. Plane-wave PAW DFT, with no zero-point terms. Learned potentials proposed the structures, r²SCAN+rVV10 converged them, and any other method is a single point on those. RPBE has no dispersion term, so can put a state that dispersion binds, as it does a large adsorbed molecule, far too high. This sort of step hasn't been checked against measurements on surfaces. With two or more ligands on the atom, one search alone can miss a far lower form. "], "members": [{"member": "1", "note": "[Y with 3 Cl and 1 CH₃CN, 3 H] → [vacancy, 3 H] + YCl₃(CH₃CN). With 3 Cl and 1 CH₃CN, 1 Cl lies under the surface, and no way there was calculated. So that state's energy isn't that of binding on top. With 3 Cl and 1 CH₃CN, 2 of the surface's own O have changed site. That state's energy includes this, on which the methods can differ much. By a learned potential, the surface with 3 Cl and 1 CH₃CN on its Y atom and 3 H on its O atoms is metastable by about 1.0 eV.", "r²SCAN+rVV10": 6.61, "HSE06-D3(BJ)": 6.71, "rev-vdW-DF2": 5.91, "RPBE": 3.64, "ωB97M-V": 7.03}, {"member": "2", "note": "[Y with 3 Cl and 2 CH₃CN, 3 H] → [vacancy, 3 H] + YCl₃(CH₃CN)₂. With 3 Cl and 2 CH₃CN, 1 Cl lies under the surface, and no way there was calculated. So that state's energy isn't that of binding on top. With 3 Cl and 2 CH₃CN, 2 of the surface's own O have changed site. That state's energy includes this, on which the methods can differ much. By a learned potential, the surface with 3 Cl and 2 CH₃CN on its Y atom and 3 H on its O atoms is metastable by about 1.1 eV.", "r²SCAN+rVV10": 6.07, "HSE06-D3(BJ)": 6.21, "rev-vdW-DF2": 5.38, "RPBE": 2.83, "ωB97M-V": 6.52}], "agreement": {"margin": 0.03, "all methods but RPBE": {"on_each_member's_sign": {"agree": 2, "disagree": 0}, "on_each_pair's_order": {"agree": 1, "disagree": 0}}, "all methods": {"on_each_member's_sign": {"agree": 2, "disagree": 0}, "on_each_pair's_order": {"agree": 1, "disagree": 0}}, "HSE06-D3(BJ) against r²SCAN+rVV10": {"on_each_member's_sign": {"agree": 2, "disagree": 0}, "on_each_pair's_order": {"agree": 1, "disagree": 0}, "mean_difference": 0.12, "mean_absolute_difference_as_percent_of_the_mean_size": 1.9, "mean_absolute_difference_in_changes_between_members_as_percent_of_their_mean_size": 7.4}, "rev-vdW-DF2 against r²SCAN+rVV10": {"on_each_member's_sign": {"agree": 2, "disagree": 0}, "on_each_pair's_order": {"agree": 1, "disagree": 0}, "mean_difference": -0.695, "mean_absolute_difference_as_percent_of_the_mean_size": 11.0, "mean_absolute_difference_in_changes_between_members_as_percent_of_their_mean_size": 1.9}, "ωB97M-V against r²SCAN+rVV10": {"on_each_member's_sign": {"agree": 2, "disagree": 0}, "on_each_pair's_order": {"agree": 1, "disagree": 0}, "mean_difference": 0.435, "mean_absolute_difference_as_percent_of_the_mean_size": 6.9, "mean_absolute_difference_in_changes_between_members_as_percent_of_their_mean_size": 5.6}, "RPBE against r²SCAN+rVV10": {"on_each_member's_sign": {"agree": 2, "disagree": 0}, "on_each_pair's_order": {"agree": 1, "disagree": 0}, "mean_difference": -3.11, "mean_absolute_difference_as_percent_of_the_mean_size": 49.0, "mean_absolute_difference_in_changes_between_members_as_percent_of_their_mean_size": 50.0}}}, {"quantity": "the energy of the whole removal from this site, in eV", "methods_and_checks": ["A model of a step in thermal atomic layer etching. Materials and reagents are varied systematically, so this pair needn't be a known or workable etch. Each value is the energy of its equation's right side less the left, so a large positive one is a very unfavourable step. What isn't in square brackets is a gas. Each gas is the one written molecule, though some would condense or form dimers, as those of Al and Ga do strongly. Plane-wave PAW DFT, with no zero-point terms. Learned potentials proposed the structures, r²SCAN+rVV10 converged them, and any other method is a single point on those. RPBE has no dispersion term, so can put a state that dispersion binds, as it does a large adsorbed molecule, far too high. This sort of step hasn't been checked against measurements on surfaces. With two or more ligands on the atom, one search alone can miss a far lower form. "], "members": [{"member": "1", "note": "[surface] + 3 HCl + CH₃CN → [vacancy, 3 H] + YCl₃(CH₃CN).", "r²SCAN+rVV10": -1.57, "HSE06-D3(BJ)": -1.52, "rev-vdW-DF2": -1.39, "RPBE": -1.78, "ωB97M-V": -1.41}, {"member": "2", "note": "[surface] + 3 HCl + 2 CH₃CN → [vacancy, 3 H] + YCl₃(CH₃CN)₂.", "r²SCAN+rVV10": -2.48, "HSE06-D3(BJ)": -2.4, "rev-vdW-DF2": -2.22, "RPBE": -2.37, "ωB97M-V": -2.32}], "agreement": {"margin": 0.03, "all methods but RPBE": {"on_each_member's_sign": {"agree": 2, "disagree": 0}, "on_each_pair's_order": {"agree": 1, "disagree": 0}}, "all methods": {"on_each_member's_sign": {"agree": 2, "disagree": 0}, "on_each_pair's_order": {"agree": 1, "disagree": 0}}, "HSE06-D3(BJ) against r²SCAN+rVV10": {"on_each_member's_sign": {"agree": 2, "disagree": 0}, "on_each_pair's_order": {"agree": 1, "disagree": 0}, "mean_difference": 0.065, "mean_absolute_difference_as_percent_of_the_mean_size": 3.2, "mean_absolute_difference_in_changes_between_members_as_percent_of_their_mean_size": 3.3}, "rev-vdW-DF2 against r²SCAN+rVV10": {"on_each_member's_sign": {"agree": 2, "disagree": 0}, "on_each_pair's_order": {"agree": 1, "disagree": 0}, "mean_absolute_difference_as_percent_of_the_mean_size": 10.9, "mean_absolute_difference_in_changes_between_members_as_percent_of_their_mean_size": 8.8}, "ωB97M-V against r²SCAN+rVV10": {"on_each_member's_sign": {"agree": 2, "disagree": 0}, "on_each_pair's_order": {"agree": 1, "disagree": 0}, "mean_difference": 0.16, "mean_absolute_difference_as_percent_of_the_mean_size": 7.9, "mean_absolute_difference_in_changes_between_members_as_percent_of_their_mean_size": 0.0}, "RPBE against r²SCAN+rVV10": {"on_each_member's_sign": {"agree": 2, "disagree": 0}, "on_each_pair's_order": {"agree": 1, "disagree": 0}, "mean_difference": -0.05, "mean_absolute_difference_as_percent_of_the_mean_size": 7.9, "mean_absolute_difference_in_changes_between_members_as_percent_of_their_mean_size": 35.2}}}, {"quantity": "the energy of the whole removal from the bulk crystal, in eV", "methods_and_checks": ["A model of a step in thermal atomic layer etching. Materials and reagents are varied systematically, so this pair needn't be a known or workable etch. Each value is the energy of its equation's right side less the left, so a large positive one is a very unfavourable step. What isn't in square brackets is a gas. Each gas is the one written molecule, though some would condense or form dimers, as those of Al and Ga do strongly. Plane-wave PAW DFT, with no zero-point terms. Learned potentials proposed the structures, r²SCAN+rVV10 converged them, and any other method is a single point on those. RPBE has no dispersion term, so can put a state that dispersion binds, as it does a large adsorbed molecule, far too high. This sort of step hasn't been checked against measurements on surfaces. With two or more ligands on the atom, one search alone can miss a far lower form. "], "members": [{"member": "1", "note": "[Y's share of the crystal] + 3 HCl + CH₃CN → YCl₃(CH₃CN) + 1.5 H₂O.", "r²SCAN+rVV10": -0.16, "HSE06-D3(BJ)": -0.12, "rev-vdW-DF2": -0.15, "RPBE": -0.9, "ωB97M-V": -0.04}, {"member": "2", "note": "[Y's share of the crystal] + 3 HCl + 2 CH₃CN → YCl₃(CH₃CN)₂ + 1.5 H₂O.", "r²SCAN+rVV10": -1.07, "HSE06-D3(BJ)": -1.0, "rev-vdW-DF2": -0.98, "RPBE": -1.49, "ωB97M-V": -0.95}], "agreement": {"margin": 0.03, "all methods but RPBE": {"on_each_member's_sign": {"agree": 2, "disagree": 0}, "on_each_pair's_order": {"agree": 1, "disagree": 0}}, "all methods": {"on_each_member's_sign": {"agree": 2, "disagree": 0}, "on_each_pair's_order": {"agree": 1, "disagree": 0}}, "HSE06-D3(BJ) against r²SCAN+rVV10": {"on_each_member's_sign": {"agree": 2, "disagree": 0}, "on_each_pair's_order": {"agree": 1, "disagree": 0}, "mean_difference": 0.055, "mean_absolute_difference_as_percent_of_the_mean_size": 8.9, "mean_absolute_difference_in_changes_between_members_as_percent_of_their_mean_size": 3.3}, "rev-vdW-DF2 against r²SCAN+rVV10": {"on_each_member's_sign": {"agree": 2, "disagree": 0}, "on_each_pair's_order": {"agree": 1, "disagree": 0}, "mean_difference": 0.05, "mean_absolute_difference_as_percent_of_the_mean_size": 8.1, "mean_absolute_difference_in_changes_between_members_as_percent_of_their_mean_size": 8.8}, "ωB97M-V against r²SCAN+rVV10": {"on_each_member's_sign": {"agree": 2, "disagree": 0}, "on_each_pair's_order": {"agree": 1, "disagree": 0}, "mean_difference": 0.12, "mean_absolute_difference_as_percent_of_the_mean_size": 19.5, "mean_absolute_difference_in_changes_between_members_as_percent_of_their_mean_size": 0.0}, "RPBE against r²SCAN+rVV10": {"on_each_member's_sign": {"agree": 2, "disagree": 0}, "on_each_pair's_order": {"agree": 1, "disagree": 0}, "mean_difference": -0.58, "mean_absolute_difference_as_percent_of_the_mean_size": 94.3, "mean_absolute_difference_in_changes_between_members_as_percent_of_their_mean_size": 35.2}}}]}